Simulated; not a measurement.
{"series": "Thermal ALD on NiAl(100) with Al(N(CH3)2)3 and then H2", "what_changes": "the metal's precursor", "about": "These values are gathered from the members' own records, and the series may have further members that aren't given here. A pair of members is compared in the methods that have both. The methods disagree on it if two put it in opposite orders, each by more than any stated margin, and it's otherwise too close to tell if one is within that margin. Signs are counted likewise. A percentage is null where the mean size is within the margin. Agreement between methods doesn't show that they're right.", "quantities": [{"quantity": "the lowest temperature at which the film grows, limited or not, in K", "methods_and_checks": ["Our own mean-field simulations of thermal ALD on one face of the film, every 25 °C from 50 to 650 °C, with rate constants from plane-wave DFT: rev-vdW-DF2's structures and vibrations, and each functional's single points. Doses are 10 Pa of the precursor for 2 s and 100 Pa of each co-reactant for 10 s. optB88-vdW is close kin to rev-vdW-DF2, and RPBE has no dispersion, which can give a molecule a false barrier to landing. The model has only the film's own surface and buries free carbon only where a quantity says so, so it can miss the decomposition that ends a real window. It assumes that by-products never return, so that an uphill cycle can run, that a dose of Si or B limits itself, and that just one layer of a compound film can react in a cycle, and mixes freely. It also assumes that H and a co-reactant's own species don't crowd the precursor's, though in DFT's layers they do. Many windows rest on that, so a note gives rev-vdW-DF2's value with shared crowding where it differs. Each cycle has its own list of steps, whose choice can change a carbon-bearing precursor's growth hundreds of times, and decide whether there is any. A full layer can jam, since a step's products need their whole size in it, which can give a false lack of growth. Growth can be very sensitive to those sizes: making one residue 7% smaller cut one cycle's a hundredfold, and giving fragments that differ only in H their own sizes, in place of one, moved some onsets by over 200 K, in several functionals alike. Growth counts as the film's where it's near its composition, the precursor doesn't go on depositing with its residues, and no one foreign solid stays favoured, with over one atom a nm² of its foreign elements on the face, through all the doses (in unlimited growth, the precursor's) of the last cycle, or of most of the last ones where they swing. One usually is after some dose, so a real film may be impure. Growth doesn't count as self-limited where a longer dose of the precursor, or of a co-reactant with Al or Zn, was found to raise the deposit steeply, to several layers. All four functionals put every checked deposition from a halide, a carbonyl or RuO4 too far uphill, by about half of its enthalpy's mean size, so a lack of growth, or etching, may be false even where they agree. This model missed our pass mark against published processes (70% of each outcome right, and temperatures within 50 K, better than guessing their median and 75% in order). So did an earlier version, whose cases guided its changes. It ran at its own doses, on flat faces, and is fitted to no case, but wasn't built blind to any. Growth counted, self-limited or not, at any temperature that the paper tried, unless one foreign solid stayed favoured. The figures are rev-vdW-DF2's. Its new cases are too few for a pass. Of 6 processes that grew the metal, it grew it in 3, but all of those are just old cases with one more dose. In 6 that grew an oxide or a nitride, it grew no metal, but nothing else either. For 7 precursors, its temperatures of decomposition were a mean 219 K from the published ones (42% of the absolute temperature; +162 K with its sign), or 120 K (23%; +40 K) if their carbon can become graphite, against 85 K for guessing their median. Many of the published ones are only upper bounds, and one is disputed. On the old cases, which are no test of the changes, it grew the metal in 19 of the 24 that did (RPBE in 4, and rev-vdW-DF2 in 2 if every adsorbate crowds every other), and wrongly in 3 of the 11 that didn't. It was off by 78 K (16%; +58 K) in 18 lowest reported temperatures of growth, against 47 K for guessing, and by 267 K (50%; +255 K) in 8 of decomposition, or 126 K (24%; +37 K) with graphite, against 86 K. Temperatures outside 50 to 650 °C count as those ends, and without graphite 9 of the 15 precursors didn't decompose below 650 °C. Most of the processes that grew the metal burn the ligands of Ru, Rh or Ir, and none confirms the model's growth from a chloride, or of a silicide or an aluminide. The model also missed our pass mark on published processes for Co, Cu, Ni, Pt, W and four nitrides, with no silicide or aluminide among them. They were listed beforehand, but the model was then changed after runs on closely related cycles, and a few weren't calculated. In rev-vdW-DF2 it grew the metal in 13 of 15 that did (7 if every adsorbate crowds every other, and 4 in RPBE), though two of those were only a Cu precursor's own decomposition. The count stayed at 13 until more of nitrogen's steps were added, which made it 14, but that came after these results had been seen, so the gain is no test. It grew the metal in just 2 of 12 more that had been set aside as poorer tests. It grew a conducting nitride in 2 of 10 that did, and only from 450 °C. Of 28 that gave an oxide, another nitride or nothing, it wrongly grew the conductor in 11 (4 with that crowding), and nothing in 14. With O₂ or O₃ as the only co-reactant, all 12 processes of Co, Cu, Ni and W really gave oxides, but it gave the metal in 7. It was off by a mean 122 K (23% of the absolute temperature; +89 K with its sign) in 11 lowest reported temperatures of growth, most of all on the nitrides, against 79 K for guessing their median. In 11 temperatures of decomposition, many only bounds and none on Cu or Ni, it was off by 264 K (51%; +264 K), or 135 K (26%; +84 K) with graphite, against 66 K. Those figures count as 650 °C the 2 that didn't grow below that, and the 7 that didn't decompose (1 with graphite)."], "members": [{"member": "Ni(CH2CHCH2)2", "note": "None up to 923 K in rev-vdW-DF2, r²SCAN+rVV10, optB88-vdW and RPBE. Any metal from the precursor by itself grows at this compound face's rates, though it would soon cover the face, so such growth may be false. The precursor's carbon has no sink in the model's main runs, so any that stays shuts the face, and limits the growth by assumption. A lack of deposition by the precursor alone, or a window's upper end, is therefore no sign that it's stable. In the other limit, if its carbon can also become graphite with no barrier, which may be too easy, the precursor alone first goes on depositing at 575 °C in rev-vdW-DF2. Only bare C atoms and chains become graphite, so any other fragments can jam the face, and delay that by over 100 K."}, {"member": "Ni(CH2CHCH2)Cp", "note": "None up to 923 K in rev-vdW-DF2, r²SCAN+rVV10, optB88-vdW and RPBE. The cycles already deposit from 548 K in rev-vdW-DF2 (solid C), 598 K in r²SCAN+rVV10 (solid C) and 598 K in optB88-vdW (solid C), and only the favouring of that solid keeps this from counting. How much of it would form wasn't calculated. Any metal from the precursor by itself grows at this compound face's rates, though it would soon cover the face, so such growth may be false. As the precursor lands, a ligand already lets go of much of its hold on the metal, so its binding includes that, and its first barriers aren't those of the whole molecule. Whether a search finds such a form is partly chance, and can make similar precursors' binding differ by over 2 eV. The precursor's carbon has no sink in the model's main runs, so any that stays shuts the face, and limits the growth by assumption. A lack of deposition by the precursor alone, or a window's upper end, is therefore no sign that it's stable. In the other limit, if its carbon can also become graphite with no barrier, which may be too easy, the precursor alone first goes on depositing at 450 °C in rev-vdW-DF2. Only bare C atoms and chains become graphite, so any other fragments can jam the face, and delay that by over 100 K. At 375 °C in optB88-vdW the cycles don't settle, but swing, and their mean is given. Such swings need the model's uniform layer, and may not be real."}, {"member": "Ni(CO)4", "note": "None up to 923 K in rev-vdW-DF2, r²SCAN+rVV10, optB88-vdW and RPBE. The cycles already deposit from 648 K in optB88-vdW (solid C) and 373 K in RPBE (solid C), and only the favouring of that solid keeps this from counting. How much of it would form wasn't calculated. Any metal from the precursor by itself grows at this compound face's rates, though it would soon cover the face, so such growth may be false. The precursor's carbon has no sink in the model's main runs, so any that stays shuts the face, and limits the growth by assumption. A lack of deposition by the precursor alone, or a window's upper end, is therefore no sign that it's stable. In the other limit, if its carbon can also become graphite with no barrier, which may be too easy, the precursor alone first goes on depositing at 125 °C in rev-vdW-DF2. Only bare C atoms and chains become graphite, so any other fragments can jam the face, and delay that by over 100 K. At 275 °C in rev-vdW-DF2; 375 °C in optB88-vdW the cycles don't settle, but swing, and their mean is given. Such swings need the model's uniform layer, and may not be real. In rev-vdW-DF2 at 275 to 375 °C a dose converts or removes nearly all of the main solid in the one layer within reach, so with a deeper reach it might go on. Near or below the simulated amounts of O*, DFT's layers rebuild the face or react, so their saturation is unsure, and a real face may go on reacting."}, {"member": "Ni(EtCp)2", "note": "None up to 923 K in rev-vdW-DF2, r²SCAN+rVV10, optB88-vdW and RPBE. The precursor's carbon has no sink in the model's main runs, so any that stays shuts the face, and limits the growth by assumption. A lack of deposition by the precursor alone, or a window's upper end, is therefore no sign that it's stable. In the other limit, if its carbon can also become graphite with no barrier, which may be too easy, the precursor alone first goes on depositing at 400 °C in rev-vdW-DF2. Only bare C atoms and chains become graphite, so any other fragments can jam the face, and delay that by over 100 K."}, {"member": "Ni(Me-amd)2", "note": "None up to 923 K in rev-vdW-DF2, r²SCAN+rVV10, optB88-vdW and RPBE. The cycles already deposit from 398 K in RPBE (solid C), and only the favouring of that solid keeps this from counting. How much of it would form wasn't calculated. Any metal from the precursor by itself grows at this compound face's rates, though it would soon cover the face, so such growth may be false. As the precursor lands, a ligand already lets go of much of its hold on the metal, so its binding includes that, and its first barriers aren't those of the whole molecule. Whether a search finds such a form is partly chance, and can make similar precursors' binding differ by over 2 eV. The precursor's carbon has no sink in the model's main runs, so any that stays shuts the face, and limits the growth by assumption. A lack of deposition by the precursor alone, or a window's upper end, is therefore no sign that it's stable. In the other limit, if its carbon can also become graphite with no barrier, which may be too easy, the precursor alone first goes on depositing at 50 °C in rev-vdW-DF2. Only bare C atoms and chains become graphite, so any other fragments can jam the face, and delay that by over 100 K. Growth counts as self-limited at 300 °C in r²SCAN+rVV10; 400 to 425 °C in optB88-vdW, though it's unlimited at a lower temperature. Only thresholds tell the two apart, so it may still rise in step with the dose. In rev-vdW-DF2 at 350 to 400 °C a dose converts or removes nearly all of the main solid in the one layer within reach, so with a deeper reach it might go on. Near or below the simulated amounts of NH* and N*, DFT's layers rebuild the face or react, so their saturation is unsure, and a real face may go on reacting."}, {"member": "Ni(acac)2", "note": "None up to 923 K in rev-vdW-DF2, r²SCAN+rVV10, optB88-vdW and RPBE. As the precursor lands, a ligand already lets go of much of its hold on the metal, so its binding includes that, and its first barriers aren't those of the whole molecule. Whether a search finds such a form is partly chance, and can make similar precursors' binding differ by over 2 eV. The precursor's carbon has no sink in the model's main runs, so any that stays shuts the face, and limits the growth by assumption. A lack of deposition by the precursor alone, or a window's upper end, is therefore no sign that it's stable. In the other limit, if its carbon can also become graphite with no barrier, which may be too easy, the precursor alone still stops up to 650 °C in rev-vdW-DF2. Other residues, or fragments that don't reach bare C, can still shut the face, so that is no sign of stability either. Near or below the simulated amounts of O*, DFT's layers rebuild the face or react, so their saturation is unsure, and a real face may go on reacting."}, {"member": "Ni(dmap)2", "note": "None up to 923 K in r²SCAN+rVV10. With shared crowding, none. The cycles already deposit from 873 K in r²SCAN+rVV10 (solid Al2O3), 898 K in optB88-vdW (solid Al2O3) and 348 K in RPBE (solid C), and only the favouring of that solid keeps this from counting. How much of it would form wasn't calculated. Any metal from the precursor by itself grows at this compound face's rates, though it would soon cover the face, so such growth may be false. As the precursor lands, a ligand already lets go of much of its hold on the metal, so its binding includes that, and its first barriers aren't those of the whole molecule. Whether a search finds such a form is partly chance, and can make similar precursors' binding differ by over 2 eV. The precursor's carbon has no sink in the model's main runs, so any that stays shuts the face, and limits the growth by assumption. A lack of deposition by the precursor alone, or a window's upper end, is therefore no sign that it's stable. In the other limit, if its carbon can also become graphite with no barrier, which may be too easy, the precursor alone first goes on depositing at 50 °C in rev-vdW-DF2. Only bare C atoms and chains become graphite, so any other fragments can jam the face, and delay that by over 100 K. Near or below the simulated amounts of O*, DFT's layers rebuild the face or react, so their saturation is unsure, and a real face may go on reacting.", "rev-vdW-DF2": 848.0, "optB88-vdW": 923.0, "RPBE": 723.0}, {"member": "Ni(iPr-amd)2", "note": "None up to 923 K in rev-vdW-DF2, r²SCAN+rVV10, optB88-vdW and RPBE. The precursor's carbon has no sink in the model's main runs, so any that stays shuts the face, and limits the growth by assumption. A lack of deposition by the precursor alone, or a window's upper end, is therefore no sign that it's stable. In the other limit, if its carbon can also become graphite with no barrier, which may be too easy, the precursor alone still stops up to 650 °C in rev-vdW-DF2. Other residues, or fragments that don't reach bare C, can still shut the face, so that is no sign of stability either."}, {"member": "Ni(iPr-dad)2", "note": "None up to 923 K in rev-vdW-DF2, r²SCAN+rVV10, optB88-vdW and RPBE. The precursor's carbon has no sink in the model's main runs, so any that stays shuts the face, and limits the growth by assumption. A lack of deposition by the precursor alone, or a window's upper end, is therefore no sign that it's stable. In the other limit, if its carbon can also become graphite with no barrier, which may be too easy, the precursor alone still stops up to 650 °C in rev-vdW-DF2. Other residues, or fragments that don't reach bare C, can still shut the face, so that is no sign of stability either."}, {"member": "Ni(tmeda)Cl2", "note": "None up to 923 K in rev-vdW-DF2, r²SCAN+rVV10, optB88-vdW and RPBE. The cycles already deposit from 498 K in optB88-vdW (solid C) and 373 K in RPBE (solid C), and only the favouring of that solid keeps this from counting. How much of it would form wasn't calculated. Any metal from the precursor by itself grows at this compound face's rates, though it would soon cover the face, so such growth may be false. As the precursor lands, a ligand already lets go of much of its hold on the metal, so its binding includes that, and its first barriers aren't those of the whole molecule. Whether a search finds such a form is partly chance, and can make similar precursors' binding differ by over 2 eV. The precursor's carbon has no sink in the model's main runs, so any that stays shuts the face, and limits the growth by assumption. A lack of deposition by the precursor alone, or a window's upper end, is therefore no sign that it's stable. In the other limit, if its carbon can also become graphite with no barrier, which may be too easy, the precursor alone first goes on depositing at 350 °C in rev-vdW-DF2. Only bare C atoms and chains become graphite, so any other fragments can jam the face, and delay that by over 100 K. Each functional takes free Ni(tmeda)Cl2 at its own lowest spin, with 0 unpaired electrons in rev-vdW-DF2, but 2 in r²SCAN+rVV10 and 2 in RPBE. On the face they all began from rev-vdW-DF2's spin, so one that favours another may bind it too weakly, by up to several tenths of an eV. In rev-vdW-DF2 at 350 to 400 °C a dose converts or removes nearly all of the main solid in the one layer within reach, so with a deeper reach it might go on. Near or below the simulated amounts of C*, DFT's layers rebuild the face or react, so their saturation is unsure, and a real face may go on reacting."}, {"member": "NiCl2", "note": "None up to 923 K in rev-vdW-DF2, r²SCAN+rVV10 and optB88-vdW. The cycles already deposit from 448 K in rev-vdW-DF2 (solid C), 498 K in r²SCAN+rVV10 (solid C) and 473 K in optB88-vdW (solid C), and only the favouring of that solid keeps this from counting. How much of it would form wasn't calculated. For this halide the functionals may err downhill. rev-vdW-DF2's enthalpy of NiCl2(g) → Ni(s) + Cl2(g) at 25 °C is 0.29 eV, 63% under CCSD(T)'s 0.78 (which uses the metal's measured sublimation), and optB88-vdW's is near it. So their growth, above all by the precursor alone, may be false or begin too cold. Any metal from the precursor by itself grows at this compound face's rates, though it would soon cover the face, so such growth may be false. In rev-vdW-DF2 NiCl2's dose is over 10,000 times its vapour pressure at 50 to 275 °C, so it would probably just condense there. The model doesn't let it, so any growth there may be false. In rev-vdW-DF2 at 200 to 250 and 300 to 400 °C a dose converts or removes nearly all of the main solid in the one layer within reach, so with a deeper reach it might go on. Near or below the simulated amounts of C* and N*, DFT's layers rebuild the face or react, so their saturation is unsure, and a real face may go on reacting.", "RPBE": 373.0}, {"member": "NiCp(NO)", "note": "None up to 923 K in rev-vdW-DF2, r²SCAN+rVV10, optB88-vdW and RPBE. Any metal from the precursor by itself grows at this compound face's rates, though it would soon cover the face, so such growth may be false. As the precursor lands, a ligand already lets go of much of its hold on the metal, so its binding includes that, and its first barriers aren't those of the whole molecule. Whether a search finds such a form is partly chance, and can make similar precursors' binding differ by over 2 eV. The precursor's carbon has no sink in the model's main runs, so any that stays shuts the face, and limits the growth by assumption. A lack of deposition by the precursor alone, or a window's upper end, is therefore no sign that it's stable. In the other limit, if its carbon can also become graphite with no barrier, which may be too easy, the precursor alone still stops up to 650 °C in rev-vdW-DF2. Other residues, or fragments that don't reach bare C, can still shut the face, so that is no sign of stability either. Near or below the simulated amounts of N* and O*, DFT's layers rebuild the face or react, so their saturation is unsure, and a real face may go on reacting."}]}, {"quantity": "the lowest temperature at which the precursor by itself goes on depositing its metal, or a carbide, nitride, oxide or phosphide of it, in K", "methods_and_checks": ["Our own mean-field simulations of thermal ALD on one face of the film, every 25 °C from 50 to 650 °C, with rate constants from plane-wave DFT: rev-vdW-DF2's structures and vibrations, and each functional's single points. Doses are 10 Pa of the precursor for 2 s and 100 Pa of each co-reactant for 10 s. optB88-vdW is close kin to rev-vdW-DF2, and RPBE has no dispersion, which can give a molecule a false barrier to landing. The model has only the film's own surface and buries free carbon only where a quantity says so, so it can miss the decomposition that ends a real window. It assumes that by-products never return, so that an uphill cycle can run, that a dose of Si or B limits itself, and that just one layer of a compound film can react in a cycle, and mixes freely. It also assumes that H and a co-reactant's own species don't crowd the precursor's, though in DFT's layers they do. Many windows rest on that, so a note gives rev-vdW-DF2's value with shared crowding where it differs. Each cycle has its own list of steps, whose choice can change a carbon-bearing precursor's growth hundreds of times, and decide whether there is any. A full layer can jam, since a step's products need their whole size in it, which can give a false lack of growth. Growth can be very sensitive to those sizes: making one residue 7% smaller cut one cycle's a hundredfold, and giving fragments that differ only in H their own sizes, in place of one, moved some onsets by over 200 K, in several functionals alike. Growth counts as the film's where it's near its composition, the precursor doesn't go on depositing with its residues, and no one foreign solid stays favoured, with over one atom a nm² of its foreign elements on the face, through all the doses (in unlimited growth, the precursor's) of the last cycle, or of most of the last ones where they swing. One usually is after some dose, so a real film may be impure. Growth doesn't count as self-limited where a longer dose of the precursor, or of a co-reactant with Al or Zn, was found to raise the deposit steeply, to several layers. All four functionals put every checked deposition from a halide, a carbonyl or RuO4 too far uphill, by about half of its enthalpy's mean size, so a lack of growth, or etching, may be false even where they agree. This model missed our pass mark against published processes (70% of each outcome right, and temperatures within 50 K, better than guessing their median and 75% in order). So did an earlier version, whose cases guided its changes. It ran at its own doses, on flat faces, and is fitted to no case, but wasn't built blind to any. Growth counted, self-limited or not, at any temperature that the paper tried, unless one foreign solid stayed favoured. The figures are rev-vdW-DF2's. Its new cases are too few for a pass. Of 6 processes that grew the metal, it grew it in 3, but all of those are just old cases with one more dose. In 6 that grew an oxide or a nitride, it grew no metal, but nothing else either. For 7 precursors, its temperatures of decomposition were a mean 219 K from the published ones (42% of the absolute temperature; +162 K with its sign), or 120 K (23%; +40 K) if their carbon can become graphite, against 85 K for guessing their median. Many of the published ones are only upper bounds, and one is disputed. On the old cases, which are no test of the changes, it grew the metal in 19 of the 24 that did (RPBE in 4, and rev-vdW-DF2 in 2 if every adsorbate crowds every other), and wrongly in 3 of the 11 that didn't. It was off by 78 K (16%; +58 K) in 18 lowest reported temperatures of growth, against 47 K for guessing, and by 267 K (50%; +255 K) in 8 of decomposition, or 126 K (24%; +37 K) with graphite, against 86 K. Temperatures outside 50 to 650 °C count as those ends, and without graphite 9 of the 15 precursors didn't decompose below 650 °C. Most of the processes that grew the metal burn the ligands of Ru, Rh or Ir, and none confirms the model's growth from a chloride, or of a silicide or an aluminide. The model also missed our pass mark on published processes for Co, Cu, Ni, Pt, W and four nitrides, with no silicide or aluminide among them. They were listed beforehand, but the model was then changed after runs on closely related cycles, and a few weren't calculated. In rev-vdW-DF2 it grew the metal in 13 of 15 that did (7 if every adsorbate crowds every other, and 4 in RPBE), though two of those were only a Cu precursor's own decomposition. The count stayed at 13 until more of nitrogen's steps were added, which made it 14, but that came after these results had been seen, so the gain is no test. It grew the metal in just 2 of 12 more that had been set aside as poorer tests. It grew a conducting nitride in 2 of 10 that did, and only from 450 °C. Of 28 that gave an oxide, another nitride or nothing, it wrongly grew the conductor in 11 (4 with that crowding), and nothing in 14. With O₂ or O₃ as the only co-reactant, all 12 processes of Co, Cu, Ni and W really gave oxides, but it gave the metal in 7. It was off by a mean 122 K (23% of the absolute temperature; +89 K with its sign) in 11 lowest reported temperatures of growth, most of all on the nitrides, against 79 K for guessing their median. In 11 temperatures of decomposition, many only bounds and none on Cu or Ni, it was off by 264 K (51%; +264 K), or 135 K (26%; +84 K) with graphite, against 66 K. Those figures count as 650 °C the 2 that didn't grow below that, and the 7 that didn't decompose (1 with graphite)."], "members": [{"member": "Ni(CH2CHCH2)2", "note": "With shared crowding, 823 K. Any metal from the precursor by itself grows at this compound face's rates, though it would soon cover the face, so such growth may be false. The precursor's carbon has no sink in the model's main runs, so any that stays shuts the face, and limits the growth by assumption. A lack of deposition by the precursor alone, or a window's upper end, is therefore no sign that it's stable. In the other limit, if its carbon can also become graphite with no barrier, which may be too easy, the precursor alone first goes on depositing at 575 °C in rev-vdW-DF2. Only bare C atoms and chains become graphite, so any other fragments can jam the face, and delay that by over 100 K.", "rev-vdW-DF2": 848.0, "r²SCAN+rVV10": 923.0, "optB88-vdW": 848.0, "RPBE": 873.0}, {"member": "Ni(CH2CHCH2)Cp", "note": "Any metal from the precursor by itself grows at this compound face's rates, though it would soon cover the face, so such growth may be false. As the precursor lands, a ligand already lets go of much of its hold on the metal, so its binding includes that, and its first barriers aren't those of the whole molecule. Whether a search finds such a form is partly chance, and can make similar precursors' binding differ by over 2 eV. The precursor's carbon has no sink in the model's main runs, so any that stays shuts the face, and limits the growth by assumption. A lack of deposition by the precursor alone, or a window's upper end, is therefore no sign that it's stable. In the other limit, if its carbon can also become graphite with no barrier, which may be too easy, the precursor alone first goes on depositing at 450 °C in rev-vdW-DF2. Only bare C atoms and chains become graphite, so any other fragments can jam the face, and delay that by over 100 K.", "rev-vdW-DF2": 773.0, "r²SCAN+rVV10": 848.0, "optB88-vdW": 798.0, "RPBE": 823.0}, {"member": "Ni(CO)4", "note": "With shared crowding, 398 K. Any metal from the precursor by itself grows at this compound face's rates, though it would soon cover the face, so such growth may be false. The precursor's carbon has no sink in the model's main runs, so any that stays shuts the face, and limits the growth by assumption. A lack of deposition by the precursor alone, or a window's upper end, is therefore no sign that it's stable. In the other limit, if its carbon can also become graphite with no barrier, which may be too easy, the precursor alone first goes on depositing at 125 °C in rev-vdW-DF2. Only bare C atoms and chains become graphite, so any other fragments can jam the face, and delay that by over 100 K. Near or below the simulated amounts of O*, DFT's layers rebuild the face or react, so their saturation is unsure, and a real face may go on reacting.", "rev-vdW-DF2": 373.0, "r²SCAN+rVV10": 423.0, "optB88-vdW": 373.0, "RPBE": 523.0}, {"member": "Ni(EtCp)2", "note": "No temperature can be given in rev-vdW-DF2, r²SCAN+rVV10, optB88-vdW and RPBE. With shared crowding, 873 K. The precursor's carbon has no sink in the model's main runs, so any that stays shuts the face, and limits the growth by assumption. A lack of deposition by the precursor alone, or a window's upper end, is therefore no sign that it's stable. In the other limit, if its carbon can also become graphite with no barrier, which may be too easy, the precursor alone first goes on depositing at 400 °C in rev-vdW-DF2. Only bare C atoms and chains become graphite, so any other fragments can jam the face, and delay that by over 100 K."}, {"member": "Ni(Me-amd)2", "note": "Perhaps lower in rev-vdW-DF2. With shared crowding, 448 K. Any metal from the precursor by itself grows at this compound face's rates, though it would soon cover the face, so such growth may be false. As the precursor lands, a ligand already lets go of much of its hold on the metal, so its binding includes that, and its first barriers aren't those of the whole molecule. Whether a search finds such a form is partly chance, and can make similar precursors' binding differ by over 2 eV. The precursor's carbon has no sink in the model's main runs, so any that stays shuts the face, and limits the growth by assumption. A lack of deposition by the precursor alone, or a window's upper end, is therefore no sign that it's stable. In the other limit, if its carbon can also become graphite with no barrier, which may be too easy, the precursor alone first goes on depositing at 50 °C in rev-vdW-DF2. Only bare C atoms and chains become graphite, so any other fragments can jam the face, and delay that by over 100 K. Near or below the simulated amounts of NH* and N*, DFT's layers rebuild the face or react, so their saturation is unsure, and a real face may go on reacting.", "r²SCAN+rVV10": 373.0, "optB88-vdW": 348.0, "RPBE": 348.0}, {"member": "Ni(acac)2", "note": "No temperature can be given in rev-vdW-DF2, r²SCAN+rVV10, optB88-vdW and RPBE. As the precursor lands, a ligand already lets go of much of its hold on the metal, so its binding includes that, and its first barriers aren't those of the whole molecule. Whether a search finds such a form is partly chance, and can make similar precursors' binding differ by over 2 eV. The precursor's carbon has no sink in the model's main runs, so any that stays shuts the face, and limits the growth by assumption. A lack of deposition by the precursor alone, or a window's upper end, is therefore no sign that it's stable. In the other limit, if its carbon can also become graphite with no barrier, which may be too easy, the precursor alone still stops up to 650 °C in rev-vdW-DF2. Other residues, or fragments that don't reach bare C, can still shut the face, so that is no sign of stability either. Near or below the simulated amounts of O*, DFT's layers rebuild the face or react, so their saturation is unsure, and a real face may go on reacting."}, {"member": "Ni(dmap)2", "note": "Perhaps lower in rev-vdW-DF2, r²SCAN+rVV10 and optB88-vdW. With shared crowding, 373 K. Any metal from the precursor by itself grows at this compound face's rates, though it would soon cover the face, so such growth may be false. As the precursor lands, a ligand already lets go of much of its hold on the metal, so its binding includes that, and its first barriers aren't those of the whole molecule. Whether a search finds such a form is partly chance, and can make similar precursors' binding differ by over 2 eV. The precursor's carbon has no sink in the model's main runs, so any that stays shuts the face, and limits the growth by assumption. A lack of deposition by the precursor alone, or a window's upper end, is therefore no sign that it's stable. In the other limit, if its carbon can also become graphite with no barrier, which may be too easy, the precursor alone first goes on depositing at 50 °C in rev-vdW-DF2. Only bare C atoms and chains become graphite, so any other fragments can jam the face, and delay that by over 100 K. Near or below the simulated amounts of O*, DFT's layers rebuild the face or react, so their saturation is unsure, and a real face may go on reacting.", "RPBE": 398.0}, {"member": "Ni(iPr-amd)2", "note": "No temperature can be given in rev-vdW-DF2, r²SCAN+rVV10, optB88-vdW and RPBE. The precursor's carbon has no sink in the model's main runs, so any that stays shuts the face, and limits the growth by assumption. A lack of deposition by the precursor alone, or a window's upper end, is therefore no sign that it's stable. In the other limit, if its carbon can also become graphite with no barrier, which may be too easy, the precursor alone still stops up to 650 °C in rev-vdW-DF2. Other residues, or fragments that don't reach bare C, can still shut the face, so that is no sign of stability either."}, {"member": "Ni(iPr-dad)2", "note": "No temperature can be given in rev-vdW-DF2, r²SCAN+rVV10, optB88-vdW and RPBE. The precursor's carbon has no sink in the model's main runs, so any that stays shuts the face, and limits the growth by assumption. A lack of deposition by the precursor alone, or a window's upper end, is therefore no sign that it's stable. In the other limit, if its carbon can also become graphite with no barrier, which may be too easy, the precursor alone still stops up to 650 °C in rev-vdW-DF2. Other residues, or fragments that don't reach bare C, can still shut the face, so that is no sign of stability either."}, {"member": "Ni(tmeda)Cl2", "note": "With shared crowding, 648 K. Any metal from the precursor by itself grows at this compound face's rates, though it would soon cover the face, so such growth may be false. As the precursor lands, a ligand already lets go of much of its hold on the metal, so its binding includes that, and its first barriers aren't those of the whole molecule. Whether a search finds such a form is partly chance, and can make similar precursors' binding differ by over 2 eV. The precursor's carbon has no sink in the model's main runs, so any that stays shuts the face, and limits the growth by assumption. A lack of deposition by the precursor alone, or a window's upper end, is therefore no sign that it's stable. In the other limit, if its carbon can also become graphite with no barrier, which may be too easy, the precursor alone first goes on depositing at 350 °C in rev-vdW-DF2. Only bare C atoms and chains become graphite, so any other fragments can jam the face, and delay that by over 100 K. Each functional takes free Ni(tmeda)Cl2 at its own lowest spin, with 0 unpaired electrons in rev-vdW-DF2, but 2 in r²SCAN+rVV10 and 2 in RPBE. On the face they all began from rev-vdW-DF2's spin, so one that favours another may bind it too weakly, by up to several tenths of an eV. Near or below the simulated amounts of C*, DFT's layers rebuild the face or react, so their saturation is unsure, and a real face may go on reacting.", "rev-vdW-DF2": 773.0, "r²SCAN+rVV10": 848.0, "optB88-vdW": 773.0, "RPBE": 848.0}, {"member": "NiCl2", "note": "For this halide the functionals may err downhill. rev-vdW-DF2's enthalpy of NiCl2(g) → Ni(s) + Cl2(g) at 25 °C is 0.29 eV, 63% under CCSD(T)'s 0.78 (which uses the metal's measured sublimation), and optB88-vdW's is near it. So their growth, above all by the precursor alone, may be false or begin too cold. Any metal from the precursor by itself grows at this compound face's rates, though it would soon cover the face, so such growth may be false. In rev-vdW-DF2 NiCl2's dose is over 10,000 times its vapour pressure at 50 to 275 °C, so it would probably just condense there. The model doesn't let it, so any growth there may be false.", "rev-vdW-DF2": 523.0, "r²SCAN+rVV10": 923.0, "optB88-vdW": 573.0, "RPBE": 898.0}, {"member": "NiCp(NO)", "note": "No temperature can be given in r²SCAN+rVV10 and optB88-vdW. With shared crowding, none. Any metal from the precursor by itself grows at this compound face's rates, though it would soon cover the face, so such growth may be false. As the precursor lands, a ligand already lets go of much of its hold on the metal, so its binding includes that, and its first barriers aren't those of the whole molecule. Whether a search finds such a form is partly chance, and can make similar precursors' binding differ by over 2 eV. The precursor's carbon has no sink in the model's main runs, so any that stays shuts the face, and limits the growth by assumption. A lack of deposition by the precursor alone, or a window's upper end, is therefore no sign that it's stable. In the other limit, if its carbon can also become graphite with no barrier, which may be too easy, the precursor alone still stops up to 650 °C in rev-vdW-DF2. Other residues, or fragments that don't reach bare C, can still shut the face, so that is no sign of stability either. Near or below the simulated amounts of N* and O*, DFT's layers rebuild the face or react, so their saturation is unsure, and a real face may go on reacting.", "rev-vdW-DF2": 898.0, "RPBE": 923.0}]}, {"quantity": "the lowest temperature at which one dose of the precursor by itself leaves a C atom a nm² in broken ligands, in K", "methods_and_checks": ["Our own mean-field simulations of thermal ALD on one face of the film, every 25 °C from 50 to 650 °C, with rate constants from plane-wave DFT: rev-vdW-DF2's structures and vibrations, and each functional's single points. Doses are 10 Pa of the precursor for 2 s and 100 Pa of each co-reactant for 10 s. optB88-vdW is close kin to rev-vdW-DF2, and RPBE has no dispersion, which can give a molecule a false barrier to landing. The model has only the film's own surface and buries free carbon only where a quantity says so, so it can miss the decomposition that ends a real window. It assumes that by-products never return, so that an uphill cycle can run, that a dose of Si or B limits itself, and that just one layer of a compound film can react in a cycle, and mixes freely. It also assumes that H and a co-reactant's own species don't crowd the precursor's, though in DFT's layers they do. Many windows rest on that, so a note gives rev-vdW-DF2's value with shared crowding where it differs. Each cycle has its own list of steps, whose choice can change a carbon-bearing precursor's growth hundreds of times, and decide whether there is any. A full layer can jam, since a step's products need their whole size in it, which can give a false lack of growth. Growth can be very sensitive to those sizes: making one residue 7% smaller cut one cycle's a hundredfold, and giving fragments that differ only in H their own sizes, in place of one, moved some onsets by over 200 K, in several functionals alike. Growth counts as the film's where it's near its composition, the precursor doesn't go on depositing with its residues, and no one foreign solid stays favoured, with over one atom a nm² of its foreign elements on the face, through all the doses (in unlimited growth, the precursor's) of the last cycle, or of most of the last ones where they swing. One usually is after some dose, so a real film may be impure. Growth doesn't count as self-limited where a longer dose of the precursor, or of a co-reactant with Al or Zn, was found to raise the deposit steeply, to several layers. All four functionals put every checked deposition from a halide, a carbonyl or RuO4 too far uphill, by about half of its enthalpy's mean size, so a lack of growth, or etching, may be false even where they agree. This model missed our pass mark against published processes (70% of each outcome right, and temperatures within 50 K, better than guessing their median and 75% in order). So did an earlier version, whose cases guided its changes. It ran at its own doses, on flat faces, and is fitted to no case, but wasn't built blind to any. Growth counted, self-limited or not, at any temperature that the paper tried, unless one foreign solid stayed favoured. The figures are rev-vdW-DF2's. Its new cases are too few for a pass. Of 6 processes that grew the metal, it grew it in 3, but all of those are just old cases with one more dose. In 6 that grew an oxide or a nitride, it grew no metal, but nothing else either. For 7 precursors, its temperatures of decomposition were a mean 219 K from the published ones (42% of the absolute temperature; +162 K with its sign), or 120 K (23%; +40 K) if their carbon can become graphite, against 85 K for guessing their median. Many of the published ones are only upper bounds, and one is disputed. On the old cases, which are no test of the changes, it grew the metal in 19 of the 24 that did (RPBE in 4, and rev-vdW-DF2 in 2 if every adsorbate crowds every other), and wrongly in 3 of the 11 that didn't. It was off by 78 K (16%; +58 K) in 18 lowest reported temperatures of growth, against 47 K for guessing, and by 267 K (50%; +255 K) in 8 of decomposition, or 126 K (24%; +37 K) with graphite, against 86 K. Temperatures outside 50 to 650 °C count as those ends, and without graphite 9 of the 15 precursors didn't decompose below 650 °C. Most of the processes that grew the metal burn the ligands of Ru, Rh or Ir, and none confirms the model's growth from a chloride, or of a silicide or an aluminide. The model also missed our pass mark on published processes for Co, Cu, Ni, Pt, W and four nitrides, with no silicide or aluminide among them. They were listed beforehand, but the model was then changed after runs on closely related cycles, and a few weren't calculated. In rev-vdW-DF2 it grew the metal in 13 of 15 that did (7 if every adsorbate crowds every other, and 4 in RPBE), though two of those were only a Cu precursor's own decomposition. The count stayed at 13 until more of nitrogen's steps were added, which made it 14, but that came after these results had been seen, so the gain is no test. It grew the metal in just 2 of 12 more that had been set aside as poorer tests. It grew a conducting nitride in 2 of 10 that did, and only from 450 °C. Of 28 that gave an oxide, another nitride or nothing, it wrongly grew the conductor in 11 (4 with that crowding), and nothing in 14. With O₂ or O₃ as the only co-reactant, all 12 processes of Co, Cu, Ni and W really gave oxides, but it gave the metal in 7. It was off by a mean 122 K (23% of the absolute temperature; +89 K with its sign) in 11 lowest reported temperatures of growth, most of all on the nitrides, against 79 K for guessing their median. In 11 temperatures of decomposition, many only bounds and none on Cu or Ni, it was off by 264 K (51%; +264 K), or 135 K (26%; +84 K) with graphite, against 66 K. Those figures count as 650 °C the 2 that didn't grow below that, and the 7 that didn't decompose (1 with graphite)."], "members": [{"member": "Ni(CH2CHCH2)2", "note": "Perhaps lower in rev-vdW-DF2, r²SCAN+rVV10, optB88-vdW and RPBE. With shared crowding, 373 K. Any metal from the precursor by itself grows at this compound face's rates, though it would soon cover the face, so such growth may be false. The precursor's carbon has no sink in the model's main runs, so any that stays shuts the face, and limits the growth by assumption. A lack of deposition by the precursor alone, or a window's upper end, is therefore no sign that it's stable. In the other limit, if its carbon can also become graphite with no barrier, which may be too easy, the precursor alone first goes on depositing at 575 °C in rev-vdW-DF2. Only bare C atoms and chains become graphite, so any other fragments can jam the face, and delay that by over 100 K."}, {"member": "Ni(CH2CHCH2)Cp", "note": "Perhaps lower in rev-vdW-DF2, r²SCAN+rVV10, optB88-vdW and RPBE. With shared crowding, 423 K. Any metal from the precursor by itself grows at this compound face's rates, though it would soon cover the face, so such growth may be false. As the precursor lands, a ligand already lets go of much of its hold on the metal, so its binding includes that, and its first barriers aren't those of the whole molecule. Whether a search finds such a form is partly chance, and can make similar precursors' binding differ by over 2 eV. The precursor's carbon has no sink in the model's main runs, so any that stays shuts the face, and limits the growth by assumption. A lack of deposition by the precursor alone, or a window's upper end, is therefore no sign that it's stable. In the other limit, if its carbon can also become graphite with no barrier, which may be too easy, the precursor alone first goes on depositing at 450 °C in rev-vdW-DF2. Only bare C atoms and chains become graphite, so any other fragments can jam the face, and delay that by over 100 K."}, {"member": "Ni(CO)4", "note": "Perhaps lower in rev-vdW-DF2, optB88-vdW and RPBE. Any metal from the precursor by itself grows at this compound face's rates, though it would soon cover the face, so such growth may be false. The precursor's carbon has no sink in the model's main runs, so any that stays shuts the face, and limits the growth by assumption. A lack of deposition by the precursor alone, or a window's upper end, is therefore no sign that it's stable. In the other limit, if its carbon can also become graphite with no barrier, which may be too easy, the precursor alone first goes on depositing at 125 °C in rev-vdW-DF2. Only bare C atoms and chains become graphite, so any other fragments can jam the face, and delay that by over 100 K. Near or below the simulated amounts of O*, DFT's layers rebuild the face or react, so their saturation is unsure, and a real face may go on reacting.", "r²SCAN+rVV10": 373.0}, {"member": "Ni(EtCp)2", "note": "Perhaps lower in rev-vdW-DF2, r²SCAN+rVV10, optB88-vdW and RPBE. The precursor's carbon has no sink in the model's main runs, so any that stays shuts the face, and limits the growth by assumption. A lack of deposition by the precursor alone, or a window's upper end, is therefore no sign that it's stable. In the other limit, if its carbon can also become graphite with no barrier, which may be too easy, the precursor alone first goes on depositing at 400 °C in rev-vdW-DF2. Only bare C atoms and chains become graphite, so any other fragments can jam the face, and delay that by over 100 K."}, {"member": "Ni(Me-amd)2", "note": "Perhaps lower in rev-vdW-DF2, r²SCAN+rVV10, optB88-vdW and RPBE. Any metal from the precursor by itself grows at this compound face's rates, though it would soon cover the face, so such growth may be false. As the precursor lands, a ligand already lets go of much of its hold on the metal, so its binding includes that, and its first barriers aren't those of the whole molecule. Whether a search finds such a form is partly chance, and can make similar precursors' binding differ by over 2 eV. The precursor's carbon has no sink in the model's main runs, so any that stays shuts the face, and limits the growth by assumption. A lack of deposition by the precursor alone, or a window's upper end, is therefore no sign that it's stable. In the other limit, if its carbon can also become graphite with no barrier, which may be too easy, the precursor alone first goes on depositing at 50 °C in rev-vdW-DF2. Only bare C atoms and chains become graphite, so any other fragments can jam the face, and delay that by over 100 K. Near or below the simulated amounts of NH* and N*, DFT's layers rebuild the face or react, so their saturation is unsure, and a real face may go on reacting."}, {"member": "Ni(acac)2", "note": "Perhaps lower in rev-vdW-DF2, r²SCAN+rVV10, optB88-vdW and RPBE. As the precursor lands, a ligand already lets go of much of its hold on the metal, so its binding includes that, and its first barriers aren't those of the whole molecule. Whether a search finds such a form is partly chance, and can make similar precursors' binding differ by over 2 eV. The precursor's carbon has no sink in the model's main runs, so any that stays shuts the face, and limits the growth by assumption. A lack of deposition by the precursor alone, or a window's upper end, is therefore no sign that it's stable. In the other limit, if its carbon can also become graphite with no barrier, which may be too easy, the precursor alone still stops up to 650 °C in rev-vdW-DF2. Other residues, or fragments that don't reach bare C, can still shut the face, so that is no sign of stability either. Near or below the simulated amounts of O*, DFT's layers rebuild the face or react, so their saturation is unsure, and a real face may go on reacting."}, {"member": "Ni(dmap)2", "note": "Perhaps lower in optB88-vdW. With shared crowding, 373 K. Any metal from the precursor by itself grows at this compound face's rates, though it would soon cover the face, so such growth may be false. As the precursor lands, a ligand already lets go of much of its hold on the metal, so its binding includes that, and its first barriers aren't those of the whole molecule. Whether a search finds such a form is partly chance, and can make similar precursors' binding differ by over 2 eV. The precursor's carbon has no sink in the model's main runs, so any that stays shuts the face, and limits the growth by assumption. A lack of deposition by the precursor alone, or a window's upper end, is therefore no sign that it's stable. In the other limit, if its carbon can also become graphite with no barrier, which may be too easy, the precursor alone first goes on depositing at 50 °C in rev-vdW-DF2. Only bare C atoms and chains become graphite, so any other fragments can jam the face, and delay that by over 100 K. Near or below the simulated amounts of O*, DFT's layers rebuild the face or react, so their saturation is unsure, and a real face may go on reacting.", "rev-vdW-DF2": 398.0, "r²SCAN+rVV10": 423.0, "RPBE": 423.0}, {"member": "Ni(iPr-amd)2", "note": "None up to 923 K in RPBE. Perhaps lower in rev-vdW-DF2, r²SCAN+rVV10 and optB88-vdW. The precursor's carbon has no sink in the model's main runs, so any that stays shuts the face, and limits the growth by assumption. A lack of deposition by the precursor alone, or a window's upper end, is therefore no sign that it's stable. In the other limit, if its carbon can also become graphite with no barrier, which may be too easy, the precursor alone still stops up to 650 °C in rev-vdW-DF2. Other residues, or fragments that don't reach bare C, can still shut the face, so that is no sign of stability either."}, {"member": "Ni(iPr-dad)2", "note": "None up to 923 K in RPBE. Perhaps lower in rev-vdW-DF2, r²SCAN+rVV10 and optB88-vdW. The precursor's carbon has no sink in the model's main runs, so any that stays shuts the face, and limits the growth by assumption. A lack of deposition by the precursor alone, or a window's upper end, is therefore no sign that it's stable. In the other limit, if its carbon can also become graphite with no barrier, which may be too easy, the precursor alone still stops up to 650 °C in rev-vdW-DF2. Other residues, or fragments that don't reach bare C, can still shut the face, so that is no sign of stability either."}, {"member": "Ni(tmeda)Cl2", "note": "None up to 923 K in RPBE. Perhaps lower in rev-vdW-DF2 and r²SCAN+rVV10. Any metal from the precursor by itself grows at this compound face's rates, though it would soon cover the face, so such growth may be false. As the precursor lands, a ligand already lets go of much of its hold on the metal, so its binding includes that, and its first barriers aren't those of the whole molecule. Whether a search finds such a form is partly chance, and can make similar precursors' binding differ by over 2 eV. The precursor's carbon has no sink in the model's main runs, so any that stays shuts the face, and limits the growth by assumption. A lack of deposition by the precursor alone, or a window's upper end, is therefore no sign that it's stable. In the other limit, if its carbon can also become graphite with no barrier, which may be too easy, the precursor alone first goes on depositing at 350 °C in rev-vdW-DF2. Only bare C atoms and chains become graphite, so any other fragments can jam the face, and delay that by over 100 K. Each functional takes free Ni(tmeda)Cl2 at its own lowest spin, with 0 unpaired electrons in rev-vdW-DF2, but 2 in r²SCAN+rVV10 and 2 in RPBE. On the face they all began from rev-vdW-DF2's spin, so one that favours another may bind it too weakly, by up to several tenths of an eV. Near or below the simulated amounts of C*, DFT's layers rebuild the face or react, so their saturation is unsure, and a real face may go on reacting.", "optB88-vdW": 348.0}, {"member": "NiCp(NO)", "note": "With shared crowding, 448 K. Any metal from the precursor by itself grows at this compound face's rates, though it would soon cover the face, so such growth may be false. As the precursor lands, a ligand already lets go of much of its hold on the metal, so its binding includes that, and its first barriers aren't those of the whole molecule. Whether a search finds such a form is partly chance, and can make similar precursors' binding differ by over 2 eV. The precursor's carbon has no sink in the model's main runs, so any that stays shuts the face, and limits the growth by assumption. A lack of deposition by the precursor alone, or a window's upper end, is therefore no sign that it's stable. In the other limit, if its carbon can also become graphite with no barrier, which may be too easy, the precursor alone still stops up to 650 °C in rev-vdW-DF2. Other residues, or fragments that don't reach bare C, can still shut the face, so that is no sign of stability either. Near or below the simulated amounts of N* and O*, DFT's layers rebuild the face or react, so their saturation is unsure, and a real face may go on reacting.", "rev-vdW-DF2": 698.0, "r²SCAN+rVV10": 498.0, "optB88-vdW": 848.0, "RPBE": 798.0}]}, {"quantity": "the lowest temperature at which the precursor by itself goes on depositing if its carbon can also become graphite with no barrier, in K", "methods_and_checks": ["Our own mean-field simulations of thermal ALD on one face of the film, every 25 °C from 50 to 650 °C, with rate constants from plane-wave DFT: rev-vdW-DF2's structures and vibrations, and each functional's single points. Doses are 10 Pa of the precursor for 2 s and 100 Pa of each co-reactant for 10 s. optB88-vdW is close kin to rev-vdW-DF2, and RPBE has no dispersion, which can give a molecule a false barrier to landing. The model has only the film's own surface and buries free carbon only where a quantity says so, so it can miss the decomposition that ends a real window. It assumes that by-products never return, so that an uphill cycle can run, that a dose of Si or B limits itself, and that just one layer of a compound film can react in a cycle, and mixes freely. It also assumes that H and a co-reactant's own species don't crowd the precursor's, though in DFT's layers they do. Many windows rest on that, so a note gives rev-vdW-DF2's value with shared crowding where it differs. Each cycle has its own list of steps, whose choice can change a carbon-bearing precursor's growth hundreds of times, and decide whether there is any. A full layer can jam, since a step's products need their whole size in it, which can give a false lack of growth. Growth can be very sensitive to those sizes: making one residue 7% smaller cut one cycle's a hundredfold, and giving fragments that differ only in H their own sizes, in place of one, moved some onsets by over 200 K, in several functionals alike. Growth counts as the film's where it's near its composition, the precursor doesn't go on depositing with its residues, and no one foreign solid stays favoured, with over one atom a nm² of its foreign elements on the face, through all the doses (in unlimited growth, the precursor's) of the last cycle, or of most of the last ones where they swing. One usually is after some dose, so a real film may be impure. Growth doesn't count as self-limited where a longer dose of the precursor, or of a co-reactant with Al or Zn, was found to raise the deposit steeply, to several layers. All four functionals put every checked deposition from a halide, a carbonyl or RuO4 too far uphill, by about half of its enthalpy's mean size, so a lack of growth, or etching, may be false even where they agree. This model missed our pass mark against published processes (70% of each outcome right, and temperatures within 50 K, better than guessing their median and 75% in order). So did an earlier version, whose cases guided its changes. It ran at its own doses, on flat faces, and is fitted to no case, but wasn't built blind to any. Growth counted, self-limited or not, at any temperature that the paper tried, unless one foreign solid stayed favoured. The figures are rev-vdW-DF2's. Its new cases are too few for a pass. Of 6 processes that grew the metal, it grew it in 3, but all of those are just old cases with one more dose. In 6 that grew an oxide or a nitride, it grew no metal, but nothing else either. For 7 precursors, its temperatures of decomposition were a mean 219 K from the published ones (42% of the absolute temperature; +162 K with its sign), or 120 K (23%; +40 K) if their carbon can become graphite, against 85 K for guessing their median. Many of the published ones are only upper bounds, and one is disputed. On the old cases, which are no test of the changes, it grew the metal in 19 of the 24 that did (RPBE in 4, and rev-vdW-DF2 in 2 if every adsorbate crowds every other), and wrongly in 3 of the 11 that didn't. It was off by 78 K (16%; +58 K) in 18 lowest reported temperatures of growth, against 47 K for guessing, and by 267 K (50%; +255 K) in 8 of decomposition, or 126 K (24%; +37 K) with graphite, against 86 K. Temperatures outside 50 to 650 °C count as those ends, and without graphite 9 of the 15 precursors didn't decompose below 650 °C. Most of the processes that grew the metal burn the ligands of Ru, Rh or Ir, and none confirms the model's growth from a chloride, or of a silicide or an aluminide. The model also missed our pass mark on published processes for Co, Cu, Ni, Pt, W and four nitrides, with no silicide or aluminide among them. They were listed beforehand, but the model was then changed after runs on closely related cycles, and a few weren't calculated. In rev-vdW-DF2 it grew the metal in 13 of 15 that did (7 if every adsorbate crowds every other, and 4 in RPBE), though two of those were only a Cu precursor's own decomposition. The count stayed at 13 until more of nitrogen's steps were added, which made it 14, but that came after these results had been seen, so the gain is no test. It grew the metal in just 2 of 12 more that had been set aside as poorer tests. It grew a conducting nitride in 2 of 10 that did, and only from 450 °C. Of 28 that gave an oxide, another nitride or nothing, it wrongly grew the conductor in 11 (4 with that crowding), and nothing in 14. With O₂ or O₃ as the only co-reactant, all 12 processes of Co, Cu, Ni and W really gave oxides, but it gave the metal in 7. It was off by a mean 122 K (23% of the absolute temperature; +89 K with its sign) in 11 lowest reported temperatures of growth, most of all on the nitrides, against 79 K for guessing their median. In 11 temperatures of decomposition, many only bounds and none on Cu or Ni, it was off by 264 K (51%; +264 K), or 135 K (26%; +84 K) with graphite, against 66 K. Those figures count as 650 °C the 2 that didn't grow below that, and the 7 that didn't decompose (1 with graphite)."], "members": [{"member": "Ni(CH2CHCH2)2", "note": "With shared crowding, 823 K. Any metal from the precursor by itself grows at this compound face's rates, though it would soon cover the face, so such growth may be false. The precursor's carbon has no sink in the model's main runs, so any that stays shuts the face, and limits the growth by assumption. A lack of deposition by the precursor alone, or a window's upper end, is therefore no sign that it's stable. In the other limit, if its carbon can also become graphite with no barrier, which may be too easy, the precursor alone first goes on depositing at 575 °C in rev-vdW-DF2. Only bare C atoms and chains become graphite, so any other fragments can jam the face, and delay that by over 100 K.", "rev-vdW-DF2": 848.0, "r²SCAN+rVV10": 923.0, "optB88-vdW": 848.0, "RPBE": 873.0}, {"member": "Ni(CH2CHCH2)Cp", "note": "With shared crowding, 773 K. Any metal from the precursor by itself grows at this compound face's rates, though it would soon cover the face, so such growth may be false. As the precursor lands, a ligand already lets go of much of its hold on the metal, so its binding includes that, and its first barriers aren't those of the whole molecule. Whether a search finds such a form is partly chance, and can make similar precursors' binding differ by over 2 eV. The precursor's carbon has no sink in the model's main runs, so any that stays shuts the face, and limits the growth by assumption. A lack of deposition by the precursor alone, or a window's upper end, is therefore no sign that it's stable. In the other limit, if its carbon can also become graphite with no barrier, which may be too easy, the precursor alone first goes on depositing at 450 °C in rev-vdW-DF2. Only bare C atoms and chains become graphite, so any other fragments can jam the face, and delay that by over 100 K.", "rev-vdW-DF2": 723.0, "r²SCAN+rVV10": 723.0, "optB88-vdW": 698.0, "RPBE": 698.0}, {"member": "Ni(CO)4", "note": "Any metal from the precursor by itself grows at this compound face's rates, though it would soon cover the face, so such growth may be false. The precursor's carbon has no sink in the model's main runs, so any that stays shuts the face, and limits the growth by assumption. A lack of deposition by the precursor alone, or a window's upper end, is therefore no sign that it's stable. In the other limit, if its carbon can also become graphite with no barrier, which may be too easy, the precursor alone first goes on depositing at 125 °C in rev-vdW-DF2. Only bare C atoms and chains become graphite, so any other fragments can jam the face, and delay that by over 100 K. Near or below the simulated amounts of O*, DFT's layers rebuild the face or react, so their saturation is unsure, and a real face may go on reacting.", "rev-vdW-DF2": 398.0, "r²SCAN+rVV10": 448.0, "optB88-vdW": 373.0, "RPBE": 598.0}, {"member": "Ni(EtCp)2", "note": "No temperature can be given in RPBE. With shared crowding, none. The precursor's carbon has no sink in the model's main runs, so any that stays shuts the face, and limits the growth by assumption. A lack of deposition by the precursor alone, or a window's upper end, is therefore no sign that it's stable. In the other limit, if its carbon can also become graphite with no barrier, which may be too easy, the precursor alone first goes on depositing at 400 °C in rev-vdW-DF2. Only bare C atoms and chains become graphite, so any other fragments can jam the face, and delay that by over 100 K.", "rev-vdW-DF2": 673.0, "r²SCAN+rVV10": 723.0, "optB88-vdW": 673.0}, {"member": "Ni(Me-amd)2", "note": "Perhaps lower in rev-vdW-DF2. With shared crowding, 448 K. Any metal from the precursor by itself grows at this compound face's rates, though it would soon cover the face, so such growth may be false. As the precursor lands, a ligand already lets go of much of its hold on the metal, so its binding includes that, and its first barriers aren't those of the whole molecule. Whether a search finds such a form is partly chance, and can make similar precursors' binding differ by over 2 eV. The precursor's carbon has no sink in the model's main runs, so any that stays shuts the face, and limits the growth by assumption. A lack of deposition by the precursor alone, or a window's upper end, is therefore no sign that it's stable. In the other limit, if its carbon can also become graphite with no barrier, which may be too easy, the precursor alone first goes on depositing at 50 °C in rev-vdW-DF2. Only bare C atoms and chains become graphite, so any other fragments can jam the face, and delay that by over 100 K. Near or below the simulated amounts of NH* and N*, DFT's layers rebuild the face or react, so their saturation is unsure, and a real face may go on reacting.", "r²SCAN+rVV10": 373.0, "optB88-vdW": 348.0, "RPBE": 348.0}, {"member": "Ni(acac)2", "note": "No temperature can be given in rev-vdW-DF2, r²SCAN+rVV10, optB88-vdW and RPBE. As the precursor lands, a ligand already lets go of much of its hold on the metal, so its binding includes that, and its first barriers aren't those of the whole molecule. Whether a search finds such a form is partly chance, and can make similar precursors' binding differ by over 2 eV. The precursor's carbon has no sink in the model's main runs, so any that stays shuts the face, and limits the growth by assumption. A lack of deposition by the precursor alone, or a window's upper end, is therefore no sign that it's stable. In the other limit, if its carbon can also become graphite with no barrier, which may be too easy, the precursor alone still stops up to 650 °C in rev-vdW-DF2. Other residues, or fragments that don't reach bare C, can still shut the face, so that is no sign of stability either. Near or below the simulated amounts of O*, DFT's layers rebuild the face or react, so their saturation is unsure, and a real face may go on reacting."}, {"member": "Ni(dmap)2", "note": "Perhaps lower in rev-vdW-DF2, r²SCAN+rVV10 and optB88-vdW. With shared crowding, 373 K. Any metal from the precursor by itself grows at this compound face's rates, though it would soon cover the face, so such growth may be false. As the precursor lands, a ligand already lets go of much of its hold on the metal, so its binding includes that, and its first barriers aren't those of the whole molecule. Whether a search finds such a form is partly chance, and can make similar precursors' binding differ by over 2 eV. The precursor's carbon has no sink in the model's main runs, so any that stays shuts the face, and limits the growth by assumption. A lack of deposition by the precursor alone, or a window's upper end, is therefore no sign that it's stable. In the other limit, if its carbon can also become graphite with no barrier, which may be too easy, the precursor alone first goes on depositing at 50 °C in rev-vdW-DF2. Only bare C atoms and chains become graphite, so any other fragments can jam the face, and delay that by over 100 K. Near or below the simulated amounts of O*, DFT's layers rebuild the face or react, so their saturation is unsure, and a real face may go on reacting.", "RPBE": 398.0}, {"member": "Ni(iPr-amd)2", "note": "No temperature can be given in rev-vdW-DF2, r²SCAN+rVV10, optB88-vdW and RPBE. The precursor's carbon has no sink in the model's main runs, so any that stays shuts the face, and limits the growth by assumption. A lack of deposition by the precursor alone, or a window's upper end, is therefore no sign that it's stable. In the other limit, if its carbon can also become graphite with no barrier, which may be too easy, the precursor alone still stops up to 650 °C in rev-vdW-DF2. Other residues, or fragments that don't reach bare C, can still shut the face, so that is no sign of stability either."}, {"member": "Ni(iPr-dad)2", "note": "No temperature can be given in rev-vdW-DF2, r²SCAN+rVV10, optB88-vdW and RPBE. The precursor's carbon has no sink in the model's main runs, so any that stays shuts the face, and limits the growth by assumption. A lack of deposition by the precursor alone, or a window's upper end, is therefore no sign that it's stable. In the other limit, if its carbon can also become graphite with no barrier, which may be too easy, the precursor alone still stops up to 650 °C in rev-vdW-DF2. Other residues, or fragments that don't reach bare C, can still shut the face, so that is no sign of stability either."}, {"member": "Ni(tmeda)Cl2", "note": "With shared crowding, 648 K. Any metal from the precursor by itself grows at this compound face's rates, though it would soon cover the face, so such growth may be false. As the precursor lands, a ligand already lets go of much of its hold on the metal, so its binding includes that, and its first barriers aren't those of the whole molecule. Whether a search finds such a form is partly chance, and can make similar precursors' binding differ by over 2 eV. The precursor's carbon has no sink in the model's main runs, so any that stays shuts the face, and limits the growth by assumption. A lack of deposition by the precursor alone, or a window's upper end, is therefore no sign that it's stable. In the other limit, if its carbon can also become graphite with no barrier, which may be too easy, the precursor alone first goes on depositing at 350 °C in rev-vdW-DF2. Only bare C atoms and chains become graphite, so any other fragments can jam the face, and delay that by over 100 K. Each functional takes free Ni(tmeda)Cl2 at its own lowest spin, with 0 unpaired electrons in rev-vdW-DF2, but 2 in r²SCAN+rVV10 and 2 in RPBE. On the face they all began from rev-vdW-DF2's spin, so one that favours another may bind it too weakly, by up to several tenths of an eV. Near or below the simulated amounts of C*, DFT's layers rebuild the face or react, so their saturation is unsure, and a real face may go on reacting.", "rev-vdW-DF2": 623.0, "r²SCAN+rVV10": 648.0, "optB88-vdW": 623.0, "RPBE": 848.0}, {"member": "NiCp(NO)", "note": "No temperature can be given in rev-vdW-DF2, r²SCAN+rVV10, optB88-vdW and RPBE. Any metal from the precursor by itself grows at this compound face's rates, though it would soon cover the face, so such growth may be false. As the precursor lands, a ligand already lets go of much of its hold on the metal, so its binding includes that, and its first barriers aren't those of the whole molecule. Whether a search finds such a form is partly chance, and can make similar precursors' binding differ by over 2 eV. The precursor's carbon has no sink in the model's main runs, so any that stays shuts the face, and limits the growth by assumption. A lack of deposition by the precursor alone, or a window's upper end, is therefore no sign that it's stable. In the other limit, if its carbon can also become graphite with no barrier, which may be too easy, the precursor alone still stops up to 650 °C in rev-vdW-DF2. Other residues, or fragments that don't reach bare C, can still shut the face, so that is no sign of stability either. Near or below the simulated amounts of N* and O*, DFT's layers rebuild the face or react, so their saturation is unsure, and a real face may go on reacting."}]}, {"quantity": "the width of the film's window of self-limited growth up to 400 °C, in K (25 for each temperature in it)", "methods_and_checks": ["Our own mean-field simulations of thermal ALD on one face of the film, every 25 °C from 50 to 650 °C, with rate constants from plane-wave DFT: rev-vdW-DF2's structures and vibrations, and each functional's single points. Doses are 10 Pa of the precursor for 2 s and 100 Pa of each co-reactant for 10 s. optB88-vdW is close kin to rev-vdW-DF2, and RPBE has no dispersion, which can give a molecule a false barrier to landing. The model has only the film's own surface and buries free carbon only where a quantity says so, so it can miss the decomposition that ends a real window. It assumes that by-products never return, so that an uphill cycle can run, that a dose of Si or B limits itself, and that just one layer of a compound film can react in a cycle, and mixes freely. It also assumes that H and a co-reactant's own species don't crowd the precursor's, though in DFT's layers they do. Many windows rest on that, so a note gives rev-vdW-DF2's value with shared crowding where it differs. Each cycle has its own list of steps, whose choice can change a carbon-bearing precursor's growth hundreds of times, and decide whether there is any. A full layer can jam, since a step's products need their whole size in it, which can give a false lack of growth. Growth can be very sensitive to those sizes: making one residue 7% smaller cut one cycle's a hundredfold, and giving fragments that differ only in H their own sizes, in place of one, moved some onsets by over 200 K, in several functionals alike. Growth counts as the film's where it's near its composition, the precursor doesn't go on depositing with its residues, and no one foreign solid stays favoured, with over one atom a nm² of its foreign elements on the face, through all the doses (in unlimited growth, the precursor's) of the last cycle, or of most of the last ones where they swing. One usually is after some dose, so a real film may be impure. Growth doesn't count as self-limited where a longer dose of the precursor, or of a co-reactant with Al or Zn, was found to raise the deposit steeply, to several layers. All four functionals put every checked deposition from a halide, a carbonyl or RuO4 too far uphill, by about half of its enthalpy's mean size, so a lack of growth, or etching, may be false even where they agree. This model missed our pass mark against published processes (70% of each outcome right, and temperatures within 50 K, better than guessing their median and 75% in order). So did an earlier version, whose cases guided its changes. It ran at its own doses, on flat faces, and is fitted to no case, but wasn't built blind to any. Growth counted, self-limited or not, at any temperature that the paper tried, unless one foreign solid stayed favoured. The figures are rev-vdW-DF2's. Its new cases are too few for a pass. Of 6 processes that grew the metal, it grew it in 3, but all of those are just old cases with one more dose. In 6 that grew an oxide or a nitride, it grew no metal, but nothing else either. For 7 precursors, its temperatures of decomposition were a mean 219 K from the published ones (42% of the absolute temperature; +162 K with its sign), or 120 K (23%; +40 K) if their carbon can become graphite, against 85 K for guessing their median. Many of the published ones are only upper bounds, and one is disputed. On the old cases, which are no test of the changes, it grew the metal in 19 of the 24 that did (RPBE in 4, and rev-vdW-DF2 in 2 if every adsorbate crowds every other), and wrongly in 3 of the 11 that didn't. It was off by 78 K (16%; +58 K) in 18 lowest reported temperatures of growth, against 47 K for guessing, and by 267 K (50%; +255 K) in 8 of decomposition, or 126 K (24%; +37 K) with graphite, against 86 K. Temperatures outside 50 to 650 °C count as those ends, and without graphite 9 of the 15 precursors didn't decompose below 650 °C. Most of the processes that grew the metal burn the ligands of Ru, Rh or Ir, and none confirms the model's growth from a chloride, or of a silicide or an aluminide. The model also missed our pass mark on published processes for Co, Cu, Ni, Pt, W and four nitrides, with no silicide or aluminide among them. They were listed beforehand, but the model was then changed after runs on closely related cycles, and a few weren't calculated. In rev-vdW-DF2 it grew the metal in 13 of 15 that did (7 if every adsorbate crowds every other, and 4 in RPBE), though two of those were only a Cu precursor's own decomposition. The count stayed at 13 until more of nitrogen's steps were added, which made it 14, but that came after these results had been seen, so the gain is no test. It grew the metal in just 2 of 12 more that had been set aside as poorer tests. It grew a conducting nitride in 2 of 10 that did, and only from 450 °C. Of 28 that gave an oxide, another nitride or nothing, it wrongly grew the conductor in 11 (4 with that crowding), and nothing in 14. With O₂ or O₃ as the only co-reactant, all 12 processes of Co, Cu, Ni and W really gave oxides, but it gave the metal in 7. It was off by a mean 122 K (23% of the absolute temperature; +89 K with its sign) in 11 lowest reported temperatures of growth, most of all on the nitrides, against 79 K for guessing their median. In 11 temperatures of decomposition, many only bounds and none on Cu or Ni, it was off by 264 K (51%; +264 K), or 135 K (26%; +84 K) with graphite, against 66 K. Those figures count as 650 °C the 2 that didn't grow below that, and the 7 that didn't decompose (1 with graphite)."], "members": [{"member": "Ni(CH2CHCH2)2", "note": "Any metal from the precursor by itself grows at this compound face's rates, though it would soon cover the face, so such growth may be false. The precursor's carbon has no sink in the model's main runs, so any that stays shuts the face, and limits the growth by assumption. A lack of deposition by the precursor alone, or a window's upper end, is therefore no sign that it's stable. In the other limit, if its carbon can also become graphite with no barrier, which may be too easy, the precursor alone first goes on depositing at 575 °C in rev-vdW-DF2. Only bare C atoms and chains become graphite, so any other fragments can jam the face, and delay that by over 100 K.", "rev-vdW-DF2": 0.0, "r²SCAN+rVV10": 0.0, "optB88-vdW": 0.0, "RPBE": 0.0}, {"member": "Ni(CH2CHCH2)Cp", "note": "Any metal from the precursor by itself grows at this compound face's rates, though it would soon cover the face, so such growth may be false. As the precursor lands, a ligand already lets go of much of its hold on the metal, so its binding includes that, and its first barriers aren't those of the whole molecule. Whether a search finds such a form is partly chance, and can make similar precursors' binding differ by over 2 eV. The precursor's carbon has no sink in the model's main runs, so any that stays shuts the face, and limits the growth by assumption. A lack of deposition by the precursor alone, or a window's upper end, is therefore no sign that it's stable. In the other limit, if its carbon can also become graphite with no barrier, which may be too easy, the precursor alone first goes on depositing at 450 °C in rev-vdW-DF2. Only bare C atoms and chains become graphite, so any other fragments can jam the face, and delay that by over 100 K. At 375 °C in optB88-vdW the cycles don't settle, but swing, and their mean is given. Such swings need the model's uniform layer, and may not be real.", "rev-vdW-DF2": 0.0, "r²SCAN+rVV10": 0.0, "optB88-vdW": 0.0, "RPBE": 0.0}, {"member": "Ni(CO)4", "note": "Any metal from the precursor by itself grows at this compound face's rates, though it would soon cover the face, so such growth may be false. The precursor's carbon has no sink in the model's main runs, so any that stays shuts the face, and limits the growth by assumption. A lack of deposition by the precursor alone, or a window's upper end, is therefore no sign that it's stable. In the other limit, if its carbon can also become graphite with no barrier, which may be too easy, the precursor alone first goes on depositing at 125 °C in rev-vdW-DF2. Only bare C atoms and chains become graphite, so any other fragments can jam the face, and delay that by over 100 K. At 275 °C in rev-vdW-DF2; 375 °C in optB88-vdW the cycles don't settle, but swing, and their mean is given. Such swings need the model's uniform layer, and may not be real. In rev-vdW-DF2 at 275 to 375 °C a dose converts or removes nearly all of the main solid in the one layer within reach, so with a deeper reach it might go on. Near or below the simulated amounts of O*, DFT's layers rebuild the face or react, so their saturation is unsure, and a real face may go on reacting.", "rev-vdW-DF2": 0.0, "r²SCAN+rVV10": 0.0, "optB88-vdW": 0.0, "RPBE": 0.0}, {"member": "Ni(EtCp)2", "note": "The precursor's carbon has no sink in the model's main runs, so any that stays shuts the face, and limits the growth by assumption. A lack of deposition by the precursor alone, or a window's upper end, is therefore no sign that it's stable. In the other limit, if its carbon can also become graphite with no barrier, which may be too easy, the precursor alone first goes on depositing at 400 °C in rev-vdW-DF2. Only bare C atoms and chains become graphite, so any other fragments can jam the face, and delay that by over 100 K.", "rev-vdW-DF2": 0.0, "r²SCAN+rVV10": 0.0, "optB88-vdW": 0.0, "RPBE": 0.0}, {"member": "Ni(Me-amd)2", "note": "Any metal from the precursor by itself grows at this compound face's rates, though it would soon cover the face, so such growth may be false. As the precursor lands, a ligand already lets go of much of its hold on the metal, so its binding includes that, and its first barriers aren't those of the whole molecule. Whether a search finds such a form is partly chance, and can make similar precursors' binding differ by over 2 eV. The precursor's carbon has no sink in the model's main runs, so any that stays shuts the face, and limits the growth by assumption. A lack of deposition by the precursor alone, or a window's upper end, is therefore no sign that it's stable. In the other limit, if its carbon can also become graphite with no barrier, which may be too easy, the precursor alone first goes on depositing at 50 °C in rev-vdW-DF2. Only bare C atoms and chains become graphite, so any other fragments can jam the face, and delay that by over 100 K. Growth counts as self-limited at 300 °C in r²SCAN+rVV10; 400 to 425 °C in optB88-vdW, though it's unlimited at a lower temperature. Only thresholds tell the two apart, so it may still rise in step with the dose. In rev-vdW-DF2 at 350 to 400 °C a dose converts or removes nearly all of the main solid in the one layer within reach, so with a deeper reach it might go on. Near or below the simulated amounts of NH* and N*, DFT's layers rebuild the face or react, so their saturation is unsure, and a real face may go on reacting.", "rev-vdW-DF2": 0.0, "r²SCAN+rVV10": 0.0, "optB88-vdW": 0.0, "RPBE": 0.0}, {"member": "Ni(acac)2", "note": "As the precursor lands, a ligand already lets go of much of its hold on the metal, so its binding includes that, and its first barriers aren't those of the whole molecule. Whether a search finds such a form is partly chance, and can make similar precursors' binding differ by over 2 eV. The precursor's carbon has no sink in the model's main runs, so any that stays shuts the face, and limits the growth by assumption. A lack of deposition by the precursor alone, or a window's upper end, is therefore no sign that it's stable. In the other limit, if its carbon can also become graphite with no barrier, which may be too easy, the precursor alone still stops up to 650 °C in rev-vdW-DF2. Other residues, or fragments that don't reach bare C, can still shut the face, so that is no sign of stability either. Near or below the simulated amounts of O*, DFT's layers rebuild the face or react, so their saturation is unsure, and a real face may go on reacting.", "rev-vdW-DF2": 0.0, "r²SCAN+rVV10": 0.0, "optB88-vdW": 0.0, "RPBE": 0.0}, {"member": "Ni(dmap)2", "note": "Any metal from the precursor by itself grows at this compound face's rates, though it would soon cover the face, so such growth may be false. As the precursor lands, a ligand already lets go of much of its hold on the metal, so its binding includes that, and its first barriers aren't those of the whole molecule. Whether a search finds such a form is partly chance, and can make similar precursors' binding differ by over 2 eV. The precursor's carbon has no sink in the model's main runs, so any that stays shuts the face, and limits the growth by assumption. A lack of deposition by the precursor alone, or a window's upper end, is therefore no sign that it's stable. In the other limit, if its carbon can also become graphite with no barrier, which may be too easy, the precursor alone first goes on depositing at 50 °C in rev-vdW-DF2. Only bare C atoms and chains become graphite, so any other fragments can jam the face, and delay that by over 100 K. Near or below the simulated amounts of O*, DFT's layers rebuild the face or react, so their saturation is unsure, and a real face may go on reacting.", "rev-vdW-DF2": 0.0, "r²SCAN+rVV10": 0.0, "optB88-vdW": 0.0, "RPBE": 0.0}, {"member": "Ni(iPr-amd)2", "note": "The precursor's carbon has no sink in the model's main runs, so any that stays shuts the face, and limits the growth by assumption. A lack of deposition by the precursor alone, or a window's upper end, is therefore no sign that it's stable. In the other limit, if its carbon can also become graphite with no barrier, which may be too easy, the precursor alone still stops up to 650 °C in rev-vdW-DF2. Other residues, or fragments that don't reach bare C, can still shut the face, so that is no sign of stability either.", "rev-vdW-DF2": 0.0, "r²SCAN+rVV10": 0.0, "optB88-vdW": 0.0, "RPBE": 0.0}, {"member": "Ni(iPr-dad)2", "note": "The precursor's carbon has no sink in the model's main runs, so any that stays shuts the face, and limits the growth by assumption. A lack of deposition by the precursor alone, or a window's upper end, is therefore no sign that it's stable. In the other limit, if its carbon can also become graphite with no barrier, which may be too easy, the precursor alone still stops up to 650 °C in rev-vdW-DF2. Other residues, or fragments that don't reach bare C, can still shut the face, so that is no sign of stability either.", "rev-vdW-DF2": 0.0, "r²SCAN+rVV10": 0.0, "optB88-vdW": 0.0, "RPBE": 0.0}, {"member": "Ni(tmeda)Cl2", "note": "Any metal from the precursor by itself grows at this compound face's rates, though it would soon cover the face, so such growth may be false. As the precursor lands, a ligand already lets go of much of its hold on the metal, so its binding includes that, and its first barriers aren't those of the whole molecule. Whether a search finds such a form is partly chance, and can make similar precursors' binding differ by over 2 eV. The precursor's carbon has no sink in the model's main runs, so any that stays shuts the face, and limits the growth by assumption. A lack of deposition by the precursor alone, or a window's upper end, is therefore no sign that it's stable. In the other limit, if its carbon can also become graphite with no barrier, which may be too easy, the precursor alone first goes on depositing at 350 °C in rev-vdW-DF2. Only bare C atoms and chains become graphite, so any other fragments can jam the face, and delay that by over 100 K. Each functional takes free Ni(tmeda)Cl2 at its own lowest spin, with 0 unpaired electrons in rev-vdW-DF2, but 2 in r²SCAN+rVV10 and 2 in RPBE. On the face they all began from rev-vdW-DF2's spin, so one that favours another may bind it too weakly, by up to several tenths of an eV. In rev-vdW-DF2 at 350 to 400 °C a dose converts or removes nearly all of the main solid in the one layer within reach, so with a deeper reach it might go on. Near or below the simulated amounts of C*, DFT's layers rebuild the face or react, so their saturation is unsure, and a real face may go on reacting.", "rev-vdW-DF2": 0.0, "r²SCAN+rVV10": 0.0, "optB88-vdW": 0.0, "RPBE": 0.0}, {"member": "NiCl2", "note": "For this halide the functionals may err downhill. rev-vdW-DF2's enthalpy of NiCl2(g) → Ni(s) + Cl2(g) at 25 °C is 0.29 eV, 63% under CCSD(T)'s 0.78 (which uses the metal's measured sublimation), and optB88-vdW's is near it. So their growth, above all by the precursor alone, may be false or begin too cold. Any metal from the precursor by itself grows at this compound face's rates, though it would soon cover the face, so such growth may be false. In rev-vdW-DF2 NiCl2's dose is over 10,000 times its vapour pressure at 50 to 275 °C, so it would probably just condense there. The model doesn't let it, so any growth there may be false. In rev-vdW-DF2 at 200 to 250 and 300 to 400 °C a dose converts or removes nearly all of the main solid in the one layer within reach, so with a deeper reach it might go on. Near or below the simulated amounts of C* and N*, DFT's layers rebuild the face or react, so their saturation is unsure, and a real face may go on reacting.", "rev-vdW-DF2": 0.0, "r²SCAN+rVV10": 0.0, "optB88-vdW": 0.0}, {"member": "NiCp(NO)", "note": "Any metal from the precursor by itself grows at this compound face's rates, though it would soon cover the face, so such growth may be false. As the precursor lands, a ligand already lets go of much of its hold on the metal, so its binding includes that, and its first barriers aren't those of the whole molecule. Whether a search finds such a form is partly chance, and can make similar precursors' binding differ by over 2 eV. The precursor's carbon has no sink in the model's main runs, so any that stays shuts the face, and limits the growth by assumption. A lack of deposition by the precursor alone, or a window's upper end, is therefore no sign that it's stable. In the other limit, if its carbon can also become graphite with no barrier, which may be too easy, the precursor alone still stops up to 650 °C in rev-vdW-DF2. Other residues, or fragments that don't reach bare C, can still shut the face, so that is no sign of stability either. Near or below the simulated amounts of N* and O*, DFT's layers rebuild the face or react, so their saturation is unsure, and a real face may go on reacting.", "rev-vdW-DF2": 0.0, "r²SCAN+rVV10": 0.0, "optB88-vdW": 0.0, "RPBE": 0.0}]}]}